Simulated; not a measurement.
{"formula": "Na3ZrF8", "space_group": "Cmcm", "property": "orbital make-up of the electronic states", "method": {"name": "r²SCAN, with Löwdin's projections of the states", "program": "our DFT code", "known_error": "In our tests on 61 crystals, our DFT code and VASP agreed within 0.05 eV on a centre and 1 point on a share nine times in ten, but another choice of orbitals often changes a share by 10 to 60% of itself, and typically moves a centre by 0.1 eV, or by 0.3 for an early metal's d and 0.7 for a metal's p."}, "notes": ["Our DFT code projects the states on free atoms' orbitals, made orthogonal by Löwdin's method, and our own script averages over energy, so counts and shares are approximate.", "A shell's centre is the mean energy of the middle 80% of its filled states, over all its element's atoms, and its marks are the means around their 10% and 90% points. Its count includes its share of the bonds, so a formally empty shell has one too.", "What a shell has below the lowest energy that is counted, as in the 2s bands of N, O and F, is left out, so its count can be short.", "Energies are from the valence-band top, and states are counted down to −12 eV. A shell may have gaps between its marks, so its centre is a mean and needn't be a level. Weight in a distant band can pull a mark far out, and the centre too.", "The shares of the highest filled and the lowest empty state are means over any states that are degenerate with them. Those within 0.3 eV can differ, since a flatter band nearby can outweigh that state.", "The rest of the states lies in shells that aren't named, such as most elements' outer s, or in no orbital, as between the atoms. Most metals' empty p shells aren't projected on, so their neighbours' counts and shares take in part of that weight.", "The remaining notes are on the crystal's structure and ground state.", "Where the moments lie on non-metals, the gap in r²SCAN can be far narrower than a hybrid functional's.", "r²SCAN can choose the wrong magnetic order, or give one to a crystal that really has none."], "values": {"filled_shells": {"Zr 4d": {"electrons_per_atom": 1.5, "centre_eV": -2.02, "lower_mark_eV": -2.5, "upper_mark_eV": -1.5}, "F 2p": {"electrons_per_atom": 5.6, "centre_eV": -0.97, "lower_mark_eV": -2.2, "upper_mark_eV": -0.2}}, "shares_within_0.3_eV_of_the_valence_band_top_percent": {"F 2p": 99}, "shares_within_0.3_eV_of_the_conduction_band_bottom_percent": {"F 2p": 97, "the rest": 3}, "shares_of_the_highest_filled_state_percent": {"F 2p": 100}, "shares_of_the_lowest_empty_state_percent": {"F 2p": 97, "the rest": 3}}, "structure": {"cell": {"a": 7.337, "b": 14.229, "c": 7.096}, "sites": [["Na", "4c", 0, 0.079, 0.25], ["Na", "8g", 0.2316, 0.3908, 0.25], ["Zr", "4c", 0, 0.6431, 0.25], ["F", "8f", 0, 0.0628, 0.5611], ["F", "8f", 0, 0.3669, 0.0349], ["F", "8g", 0.195, 0.741, 0.25], ["F", "8g", 0.2003, 0.5454, 0.25]], "relaxed_in": "r²SCAN", "starting_structure": "a guess, made by putting other elements into another crystal's structure, and relaxing or resizing it with learned potentials"}, "ground_state": {"method": "r²SCAN", "program": "our DFT code", "energy_above_hull_meV_per_atom": 56, "magnetic_order": "antiferromagnetic"}, "run_times": {"this_property": ["Our DFT code, r²SCAN single point with density of states (24 atoms, 4×4×4 k-mesh, 648-point k-mesh for the density of states, spin-polarised): 3.0 min on 16 vCPUs (Intel Xeon)."]}}